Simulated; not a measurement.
{"material": "Fm-3m Pt(100) on P4/nmm SnO(001)", "family": "metals on semiconductors and insulators", "design": {"substrate": "SnO", "film": "Pt", "fit": 1}, "method": "One abrupt interface between two stoichiometric slabs in vacuum, at 0 K, with the film strained to the substrate. Each crystal was relaxed beforehand in r²SCAN+rVV10 in VASP. The learned potential PET-MAD ranked its faces and endings, and with D3 chose the arrangement, and but for a ferromagnet set the film's thinning and inner displacements and each slab's far face, which DFT holds as they are. r²SCAN+rVV10 in our DFT code (PAW, 480 eV, dipole correction) relaxed up to 6 Å on each side of the interface, and the same atoms of each slab alone, for up to three pairs of endings. The values are those of the pair with the highest work of separation less what its two cuts cost in the potential. Band edges are those of the unstrained bulk crystals in HSE06, plus any spin–orbit shift from r²SCAN in VASP, lined up by the atoms' potentials in each slab's middle, and followed to the interface along any field there.", "check_against_measurements": {"summary": "The barriers were compared with published measurements on 249 pairs, whatever face was measured and with a pair's two barriers related by its measured gap, and were 0.45 eV off for electrons and 0.53 for holes (root mean square), with the largest misses on wide gaps. Their differences between two substrates under one metal beat predicting none, though for electrons only narrowly without the gaps of over 5 eV, but those between two metals on one substrate didn't: they were 0.44 eV off against 0.38, though 70% of those measured at 0.2 eV or more had the right sign. The works were compared with those of 62 pairs, mostly from liquid drops on ceramics or glass and then raised by 28% (the median by which the solid metals' calculated surface energies exceed their liquids' measured surface tensions), and were 0.76 J/m² too high on average, most of all on nitrides, SiC and diamond, and their differences were worse than predicting none (1.04 against 0.54 J/m²). The dipole is unchecked. Where two metals' barriers were calculated to differ by 0.65 eV or more, the measured difference was typically a third of that, so a ranking of metals is the calculation's, and may not hold in real contacts. The 25 electron barriers that were calculated at 0.6 eV or less, with 1.5 eV or more for holes, were 0.5 eV too low on average. About a fifth of the library was added after this comparison: most of its magnets, ordered alloys and semimetals, every crystal of over 24 atoms, and those with Pr, Nd or a noble gas. Eleven electron barriers with those metals, seven of them Cr's, were then 0.77 eV off, or 0.43 without Cr on BN, which was 2.2 eV too low. Three more were stopped unfinished.", "properties": {"electron barrier": {"bar": "missed, with an error in a change of substrate of 0.63 eV, against a bar of 0.40 and 1.31 for predicting no change", "least_change_taken_as_resolved": "0.65 eV"}, "hole barrier": {"bar": "missed, with an error in a change of substrate of 0.80 eV, against a bar of 0.40 and 1.71 for predicting no change", "least_change_taken_as_resolved": "0.8 eV"}}, "failed": {"a barrier's change between two metals on one substrate": "an error of 0.44 eV, against a bar of 0.40 and 0.38 for predicting no change", "work of separation": "an error in a change of 1.04 J/m², against a bar of 0.45 and 0.54 for predicting no change"}}, "known_limit": "Against measurements of liquid metals on crystals with a gap, this method's works of separation did worse than predicting no change. They are those of ideal, clean faces, and can be many times the measured ones, above all on diamond, SiC and nitrides.", "warnings": ["Nothing tests whether the two crystals would react, or whether this interface could be grown. Other faces, endings or oxygen contents can give very different values."], "caution": "Some of these results are doubtful; see the notes after them.", "substrate": {"formula": "SnO", "space_group": "P4/nmm", "lattice_lengths_A": [3.797, 3.797, 4.771], "face": "(001)", "cells_in_the_ending": 1, "outer_planes_before_relaxing": "Sn, O₂ at 1.2 Å, Sn at 2.3 Å", "hse06_gap_eV": 0.24, "spin_orbit_coupling_included": true, "bare_ionisation_energy_eV": 4.37, "bare_electron_affinity_eV": 4.12}, "film": {"formula": "Pt", "space_group": "Fm-3m", "lattice_lengths_A": [3.935, 3.935, 3.935], "face": "(100)", "cells_in_the_ending": 1, "outer_planes_before_relaxing": "Pt, Pt at 2.0 Å", "bare_work_function_eV": 5.87}, "fit": "2 cells of Pt(100) on 1 of SnO(001), with [010] along [100], in 14.4 Å² and 32 atoms; the film is strained by −3.5% and −3.5% in the plane and +5.0% along its normal", "values": {"electron_barrier_eV": 0.19, "hole_barrier_eV": 0.05, "work_of_separation_J_per_m2": 2.86, "shortest_distance_across_A": 2.76, "interface_dipole_eV": 1.55}, "standard_errors": {"electron_barrier_eV": 0.2, "hole_barrier_eV": 0.2}, "definitions": {"electron_barrier_eV": "The substrate's conduction edge less the Fermi level.", "hole_barrier_eV": "The Fermi level less the substrate's valence edge.", "work_of_separation_J_per_m2": "The energy to part the interface into two relaxed slabs, with the film still strained.", "shortest_distance_across_A": "The shortest distance between an atom of the substrate and one of the film.", "interface_dipole_eV": "How far joining raises the film's levels against the substrate's, from where a common vacuum level puts them.", "standard_errors": "Rough allowances for tied endings, a field in a slab or charge in r²SCAN's bands. They aren't statistical, and leave out the method's own error."}, "search": ["the learned potential PET-MAD, with D3's dispersion, relaxed 32 placings, and has a work of separation of 2.67 J/m² for this one", "SnO ends, before relaxing and in one cell of its face, in Sn, O₂ at 1.2 Å, Sn at 2.3 Å"], "other_endings": [], "bonding": "shortest distance across 2.76 Å (Pt–Sn, the film's atom first); contacts within 1.17 times their covalent radii and 0.7 Å of both atoms' shortest: Pt–Sn 27.7 per nm² at 2.76–2.77 Å", "structure": {"cell_A": [[3.797, 0.0, 0.0], [0.0, 3.797, 0.0], [0.0, 0.0, 48.0]], "symbols": "Sn O O Sn Sn O O Sn Sn O O Sn Sn O O Sn Sn O O Sn Pt Pt Pt Pt Pt Pt Pt Pt Pt Pt Pt Pt", "substrate_atoms": 20, "positions_from_the_learned_potential_A": [[3.79, 1.9, 7.01], [3.79, 0.0, 8.18], [1.89, 1.9, 8.18], [1.89, 0.0, 9.33], [0.0, 1.9, 11.92], [0.0, 0.0, 13.07], [1.9, 1.9, 13.07], [1.9, 0.0, 14.22], [0.0, 1.9, 16.69], [0.0, 0.0, 17.84], [1.9, 1.9, 17.84], [1.9, 0.0, 18.99], [0.0, 1.9, 21.46], [0.0, 0.0, 22.61], [1.9, 1.9, 22.61], [1.9, 0.0, 23.76], [0.01, 1.89, 26.41], [0.01, 3.79, 27.54], [1.9, 1.89, 27.54], [1.91, 3.79, 28.71], [0.02, 1.88, 40.99], [0.02, 3.78, 38.97], [0.02, 1.89, 36.91], [0.02, 3.78, 34.86], [0.02, 1.89, 32.82], [0.02, 3.79, 30.72], [1.92, 3.78, 40.99], [1.92, 1.88, 38.97], [1.92, 3.78, 36.91], [1.92, 1.89, 34.86], [1.92, 3.79, 32.79], [1.92, 1.89, 30.73]], "relaxed_positions_A": [[3.79, 1.9, 7.01], [3.79, 0.0, 8.18], [1.89, 1.9, 8.18], [1.89, 0.0, 9.33], [0.0, 1.9, 11.92], [0.0, 0.0, 13.07], [1.9, 1.9, 13.07], [1.9, 0.0, 14.22], [0.0, 1.9, 16.69], [0.0, 0.0, 17.84], [1.9, 1.9, 17.84], [1.9, 0.0, 18.99], [0.0, 1.9, 21.46], [0.0, 0.0, 22.61], [1.9, 1.9, 22.61], [1.9, 0.0, 23.76], [0.01, 1.89, 26.35], [0.01, 3.79, 27.48], [1.91, 1.89, 27.48], [1.91, 3.79, 28.68], [0.01, 1.88, 40.91], [0.01, 3.78, 38.9], [0.02, 1.89, 36.84], [0.02, 3.79, 34.8], [0.02, 1.89, 32.77], [0.02, 3.79, 30.68], [1.91, 3.78, 40.91], [1.91, 1.88, 38.9], [1.92, 3.79, 36.84], [1.92, 1.89, 34.8], [1.92, 3.79, 32.73], [1.92, 1.89, 30.69]], "largest_force_eV_per_A": 0.021}, "notes_on_the_results": {"warnings": ["r²SCAN all but closes SnO's gap, so its edges are less sure.", "The Fermi level has reached r²SCAN's own valence band, whose carriers hold it back, so the barriers are less sure. The edges are read just behind the relaxed atoms."]}, "run_times": ["structure search with the learned potential PET-MAD and D3 (32 atoms): 63 s on 16 vCPUs (AMD EPYC).", "r²SCAN+rVV10 potentials and edges of a bulk crystal in our DFT code (4 atoms): 7 s on 16 vCPUs (Intel Xeon).", "HSE06 band edges of a bulk crystal in our DFT code (4 atoms): 8 s on 16 vCPUs (AMD EPYC).", "r²SCAN+rVV10 relaxation of a slab in our DFT code, 3 runs (12 to 32 atoms): 14 to 60 s each on 16 vCPUs (AMD EPYC, Intel Xeon).", "r²SCAN+rVV10 single point of a slab in our DFT code, 3 runs (12 to 32 atoms): 10 to 209 s each on 16 vCPUs (AMD EPYC, Intel Xeon)."]}